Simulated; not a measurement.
{"series": "Interstitials diffusing along the (110) twin boundary of ZrO2 (monoclinic)", "what_changes": "the moving element or its charge", "about": "These values are gathered from the members' own records, and the series may have further members that aren't given here. A pair of members is compared in the methods that have both. The methods disagree on it if two put it in opposite orders, each by more than any stated margin, and it's otherwise too close to tell if one is within that margin. Signs are counted likewise. A percentage is null where the mean size is within the margin. Agreement between methods doesn't show that they're right.", "quantities": [{"quantity": "migration barrier in the easiest direction, in eV", "methods_and_checks": ["r²SCAN forms and saddles in the DFT code, from a learned potential's search, with the other methods as single points on those structures, scaled to their own lattices. They're at 0 K, with one defect in a small periodic cell. Each migration barrier counts from the lowest state in its own cell, so a boundary that binds the mover can have a higher one than the crystal and still carry more. A migration barrier leaves out the cost of forming the defect. A charged cell has no correction for its images. No antisites were sought. DD-PBE0 is a dielectric-dependent hybrid, whose share of exact exchange, 0.206, is one over r²SCAN's electronic permittivity of the host. This sort missed its lab check, of migration barriers in oxides. The mean error of r²SCAN was 2.69 eV for 6 measured activation energies, none in HfO₂ (75% of their size, with all of ours too low). Differences between movers in one oxide were off by 2.33 eV, or 166% of their measured size. A measured one can include the cost of forming the defect, which a migration barrier doesn't."], "members": [{"member": "the O interstitial, at charge -2", "note": "For the O interstitial, at the boundary: the two grains differ in potential, which draws its charge to one side, and which a real boundary's space charge would partly screen.", "r²SCAN": 0.44, "HSE06": 0.44, "DD-PBE0": 0.43, "PBEsol": 0.49}, {"member": "the O interstitial, at charge 0", "r²SCAN": 1.45, "HSE06": 1.87, "DD-PBE0": 1.81, "PBEsol": 1.21}], "agreement": {"margin": 0.05, "all methods": {"on_each_member's_sign": {"agree": 2, "disagree": 0}, "on_each_pair's_order": {"agree": 1, "disagree": 0}}, "HSE06 against r²SCAN": {"on_each_member's_sign": {"agree": 2, "disagree": 0}, "on_each_pair's_order": {"agree": 1, "disagree": 0}, "mean_difference": 0.21, "mean_absolute_difference_as_percent_of_the_mean_size": 22.2, "mean_absolute_difference_in_changes_between_members_as_percent_of_their_mean_size": 41.6}, "DD-PBE0 against r²SCAN": {"on_each_member's_sign": {"agree": 2, "disagree": 0}, "on_each_pair's_order": {"agree": 1, "disagree": 0}, "mean_difference": 0.175, "mean_absolute_difference_as_percent_of_the_mean_size": 19.6, "mean_absolute_difference_in_changes_between_members_as_percent_of_their_mean_size": 36.6}, "PBEsol against r²SCAN": {"on_each_member's_sign": {"agree": 2, "disagree": 0}, "on_each_pair's_order": {"agree": 1, "disagree": 0}, "mean_difference": -0.095, "mean_absolute_difference_as_percent_of_the_mean_size": 15.3, "mean_absolute_difference_in_changes_between_members_as_percent_of_their_mean_size": 28.7}}}, {"quantity": "migration barrier in the easiest direction less the perfect crystal's, in eV", "methods_and_checks": ["r²SCAN forms and saddles in the DFT code, from a learned potential's search, with the other methods as single points on those structures, scaled to their own lattices. They're at 0 K, with one defect in a small periodic cell. Each migration barrier counts from the lowest state in its own cell, so a boundary that binds the mover can have a higher one than the crystal and still carry more. A migration barrier leaves out the cost of forming the defect. A charged cell has no correction for its images. No antisites were sought. DD-PBE0 is a dielectric-dependent hybrid, whose share of exact exchange, 0.206, is one over r²SCAN's electronic permittivity of the host. This sort missed its lab check, of migration barriers in oxides. The mean error of r²SCAN was 2.69 eV for 6 measured activation energies, none in HfO₂ (75% of their size, with all of ours too low). Differences between movers in one oxide were off by 2.33 eV, or 166% of their measured size. A measured one can include the cost of forming the defect, which a migration barrier doesn't."], "members": [{"member": "the O interstitial, at charge -2", "note": "For the O interstitial, at the boundary: the two grains differ in potential, which draws its charge to one side, and which a real boundary's space charge would partly screen.", "r²SCAN": 0.24, "HSE06": 0.22, "DD-PBE0": 0.22, "PBEsol": 0.29}, {"member": "the O interstitial, at charge 0", "r²SCAN": 0.5, "HSE06": 0.57, "DD-PBE0": 0.58, "PBEsol": 0.4}], "agreement": {"margin": 0.05, "all methods": {"on_each_member's_sign": {"agree": 2, "disagree": 0}, "on_each_pair's_order": {"agree": 1, "disagree": 0}}, "HSE06 against r²SCAN": {"on_each_member's_sign": {"agree": 2, "disagree": 0}, "on_each_pair's_order": {"agree": 1, "disagree": 0}, "mean_difference": 0.025, "mean_absolute_difference_as_percent_of_the_mean_size": 12.2, "mean_absolute_difference_in_changes_between_members_as_percent_of_their_mean_size": 34.6}, "DD-PBE0 against r²SCAN": {"on_each_member's_sign": {"agree": 2, "disagree": 0}, "on_each_pair's_order": {"agree": 1, "disagree": 0}, "mean_difference": 0.03, "mean_absolute_difference_as_percent_of_the_mean_size": 13.5, "mean_absolute_difference_in_changes_between_members_as_percent_of_their_mean_size": 38.5}, "PBEsol against r²SCAN": {"on_each_member's_sign": {"agree": 2, "disagree": 0}, "on_each_pair's_order": {"agree": 1, "disagree": 0}, "mean_difference": -0.025, "mean_absolute_difference_as_percent_of_the_mean_size": 20.3, "mean_absolute_difference_in_changes_between_members_as_percent_of_their_mean_size": 57.7}}}]}